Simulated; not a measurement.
{"material": "R-3m RbTbSe₂(0001) on P3₁21 Se(10-10)", "family": "junctions of semiconductors and insulators", "design": {"substrate": "Se", "film": "RbTbSe2", "fit": 1}, "method": "One abrupt interface between two stoichiometric slabs in vacuum, at 0 K, with the film strained to the substrate. Indices are on the axes of each space group's standard setting. Each crystal was relaxed beforehand in r²SCAN+rVV10 in VASP. The learned potential PET-MAD ranked its faces and endings, and with D3 chose the arrangement, and but for magnetic metals and some other magnets set the film's thinning and inner displacements and each slab's far face, which DFT holds as they are. r²SCAN+rVV10 in our DFT code (PAW, 480 eV, dipole correction) relaxed up to 6 Å on each side of the interface, and the same atoms of each slab alone, for up to three pairs of endings. The values are those of the pair with the highest work of separation less the cost of its two cuts, which is the potential's less what the bare slabs gain in DFT. Band edges are those of the unstrained bulk crystals in HSE06, plus any spin–orbit shift from r²SCAN in VASP, lined up by the atoms' potentials in each slab's middle, and followed to the interface along any field there.", "check_against_measurements": {"summary": "The valence offsets were compared with published measurements on 103 pairs, whatever face was measured, and the conduction offsets on 40, many of them derived from measured gaps. They were 0.91 and 0.93 eV off (root mean square). Half of the valence offsets were within 0.38 eV, but 19 missed by over 1 eV, and the worst by 3.9 eV. Sorted afterwards, those with a face that is said to be made neutral by a partly filled plane, or with a warning of a field, did no better than predicting no change, and those with a gap of over 6 eV were about 1.2 eV off. The work and the dipole are unchecked. About a fifth of the library was added after this comparison: most of its magnets, ordered alloys and semimetals, every crystal of over 24 atoms, and those with Pr, Nd or a noble gas.", "properties": {"valence offset": {"bar": "missed, with a mean error in a change of 0.92 eV, against a bar of 0.35 and 1.76 for predicting no change", "least_change_taken_as_resolved": "0.95 eV"}, "conduction offset": {"bar": "missed, with a mean error in a change of 0.70 eV, against a bar of 0.35 and 1.42 for predicting no change", "least_change_taken_as_resolved": "0.95 eV"}}}, "known_limit": "Where our DFT code holds a lanthanide's 4f shell in the core, it uses pslibrary's PAW files with an added f projector. That projector was set by agreement with VASP, so a repeat in VASP isn't wholly independent.", "warnings": ["The 4f electrons of Tb are held in the core, as for a trivalent atom, by pslibrary's PAW files with an added f projector that was set by agreement with VASP.", "Nothing tests how far the two crystals would react in time, or whether this interface could be grown. Other faces, endings or oxygen contents can give very different values."], "caution": "Some of these results are doubtful; see the notes after them.", "substrate": {"formula": "Se", "space_group": "P3_121", "lattice_lengths_A": [4.312, 4.312, 5.031], "face": "(10-10)", "cells_in_the_ending": 1, "outer_planes_before_relaxing": "Se, Se at 0.9 Å, Se at 1.7 Å", "hse06_gap_eV": 1.57, "r2scan_rvv10_gap_without_spin_orbit_coupling_eV": 1.09, "spin_orbit_coupling_included": true, "bare_ionisation_energy_eV": 5.42, "bare_electron_affinity_eV": 3.85}, "film": {"formula": "RbTbSe2", "space_group": "R-3m", "lattice_lengths_A": [4.215, 4.215, 23.7], "face": "(0001)", "cells_in_the_ending": 2, "outer_planes_before_relaxing": "Rb, Se₂ at 2.4 Å", "on_the_relaxed_bare_face": "each element's outermost atom lies at a depth of 0.0 Å for Rb, 2.0 Å for Se and 3.5 Å for Tb", "note": "The lattice lengths are the unstrained crystal's, and the bare levels the strained film's.", "hse06_gap_eV": 2.54, "r2scan_rvv10_gap_without_spin_orbit_coupling_eV": 2.22, "spin_orbit_coupling_included": true, "bare_ionisation_energy_eV": 2.18, "bare_electron_affinity_eV": -0.36}, "fit": "4 cells of RbTbSe₂(0001) on 3 of Se(10-10), with [11-20] along [1-210], in 65.1 Å² and 102 atoms; the film is strained by +3.4% and +2.3% in the plane and −2.0% along its normal", "values": {"valence_offset_eV": 1.44, "conduction_offset_eV": 2.41, "work_of_separation_J_per_m2": 0.24, "shortest_distance_across_A": 3.52, "interface_dipole_eV": -1.81, "alignment": "staggered (type II), with the lower conduction edge in Se and the higher valence edge in RbTbSe₂"}, "standard_errors": {"valence_offset_eV": 0.2, "conduction_offset_eV": 0.2, "interface_dipole_eV": 0.2}, "definitions": {"valence_offset_eV": "The film's valence edge less the substrate's.", "conduction_offset_eV": "The film's conduction edge less the substrate's.", "work_of_separation_J_per_m2": "The energy to part the interface into two relaxed slabs, with the film still strained.", "shortest_distance_across_A": "The shortest distance between an atom of the substrate and one of the film.", "interface_dipole_eV": "How far joining raises the film's levels against the substrate's, from where a common vacuum level puts them.", "standard_errors": "Rough allowances for tied endings, a field in a slab, charge in r²SCAN's bands or a semimetal's gap on the k-mesh. They aren't statistical, and leave out the method's own error."}, "search": ["the learned potential PET-MAD, with D3's dispersion, relaxed 32 placings, and has a work of separation of 0.51 J/m² for this one", "Se ends, before relaxing and in one cell of its face, in Se, Se at 0.9 Å, Se at 1.7 Å", "RbTbSe₂(0001) is made neutral by a partly filled outer plane, and ends, before relaxing and in 2 cells of its face, in Rb, Se₂ at 2.4 Å", "the potential has no spin, and was given Y in place of Tb"], "other_endings": [], "bonding": "shortest distance across 3.52 Å (Rb–Se, the film's atom first); contacts within 1.17 times their covalent radii and 0.7 Å of both atoms' shortest: Rb–Se 9.2 per nm² at 3.52–3.75 Å", "structure": {"cell_A": [[4.312, 0.0, 0.0], [0.0, 15.094, 0.0], [0.0, 0.0, 60.48]], "symbols": "Se Se Se Se Se Se Se Se Se Se Se Se Se Se Se Se Se Se Se Se Se Se Se Se Se Se Se Se Se Se Se Se Se Se Se Se Se Se Se Se Se Se Se Se Se Se Se Se Se Se Se Se Se Se Rb Se Se Tb Tb Se Se Rb Rb Se Se Tb Tb Se Se Rb Rb Se Se Tb Tb Se Se Rb Rb Se Se Tb Tb Se Se Rb Rb Se Se Tb Tb Se Se Rb Rb Se Se Tb Tb Se Se Rb", "substrate_atoms": 54, "positions_from_the_learned_potential_A": [[2.6, 14.99, 7.41], [1.18, 1.6, 8.19], [2.62, 3.26, 9.1], [0.46, 15.08, 11.29], [3.33, 1.68, 12.13], [0.49, 3.35, 12.98], [2.65, 0.0, 15.01], [1.17, 1.68, 15.86], [2.65, 3.35, 16.72], [0.49, 0.0, 18.75], [3.33, 1.68, 19.6], [0.49, 3.35, 20.45], [2.65, 0.0, 22.48], [1.18, 1.66, 23.39], [2.64, 3.36, 24.18], [0.67, 15.05, 26.46], [3.53, 1.7, 27.11], [0.54, 3.49, 27.92], [2.6, 4.93, 7.41], [1.18, 6.63, 8.19], [2.62, 8.29, 9.1], [0.46, 5.02, 11.29], [3.33, 6.71, 12.13], [0.49, 8.39, 12.98], [2.65, 5.03, 15.01], [1.17, 6.71, 15.86], [2.65, 8.39, 16.72], [0.49, 5.03, 18.75], [3.33, 6.71, 19.6], [0.49, 8.39, 20.45], [2.65, 5.03, 22.48], [1.19, 6.72, 23.35], [2.63, 8.41, 24.19], [0.54, 5.15, 26.2], [3.36, 6.72, 27.13], [0.45, 8.41, 27.99], [2.6, 9.96, 7.41], [1.18, 11.66, 8.19], [2.62, 13.32, 9.1], [0.46, 10.05, 11.29], [3.33, 11.74, 12.13], [0.49, 13.42, 12.98], [2.65, 10.06, 15.01], [1.17, 11.74, 15.86], [2.65, 13.42, 16.72], [0.49, 10.06, 18.75], [3.33, 11.74, 19.6], [0.49, 13.42, 20.45], [2.65, 10.06, 22.48], [1.21, 11.75, 23.36], [2.68, 13.43, 24.17], [0.54, 10.2, 26.41], [3.45, 11.85, 27.4], [0.51, 13.53, 28.3], [2.47, 2.12, 53.07], [2.47, 14.74, 51.0], [0.31, 3.42, 51.02], [2.46, 4.71, 49.53], [0.31, 0.88, 49.49], [2.46, 2.17, 47.99], [0.31, 13.49, 47.99], [0.31, 3.43, 45.64], [2.47, 14.75, 45.64], [0.31, 0.91, 43.29], [2.47, 4.68, 43.29], [0.31, 13.49, 41.77], [2.47, 2.17, 41.77], [0.31, 3.43, 40.25], [2.46, 14.75, 40.25], [2.47, 4.68, 37.9], [0.31, 0.91, 37.9], [2.47, 2.17, 35.65], [0.31, 5.98, 35.6], [2.47, 14.73, 34.07], [0.31, 3.46, 34.08], [2.47, 4.65, 32.61], [0.32, 0.92, 32.64], [2.49, 2.07, 30.4], [2.47, 9.67, 53.07], [2.47, 7.19, 51.0], [0.31, 10.96, 51.02], [2.46, 12.25, 49.53], [0.31, 8.43, 49.49], [2.46, 9.71, 47.99], [0.31, 5.94, 47.99], [0.31, 10.97, 45.64], [2.47, 7.2, 45.64], [0.31, 8.46, 43.29], [2.47, 12.23, 43.29], [0.31, 5.94, 41.77], [2.47, 9.72, 41.77], [0.31, 10.97, 40.25], [2.46, 7.2, 40.25], [2.47, 12.23, 37.9], [0.31, 8.46, 37.9], [2.47, 9.7, 35.62], [0.31, 13.5, 35.64], [2.47, 7.18, 33.98], [0.31, 11.0, 34.08], [2.47, 12.26, 32.64], [0.32, 8.51, 32.56], [2.49, 9.9, 30.33]], "relaxed_positions_A": [[2.6, 14.99, 7.41], [1.18, 1.6, 8.19], [2.62, 3.26, 9.1], [0.46, 15.08, 11.29], [3.33, 1.68, 12.13], [0.49, 3.35, 12.98], [2.65, 0.0, 15.01], [1.17, 1.68, 15.86], [2.65, 3.35, 16.72], [0.49, 0.0, 18.75], [3.33, 1.68, 19.6], [0.49, 3.35, 20.45], [2.65, 0.0, 22.48], [1.18, 1.66, 23.38], [2.65, 3.35, 24.19], [0.63, 15.01, 26.42], [3.46, 1.67, 27.07], [0.52, 3.45, 27.86], [2.6, 4.93, 7.41], [1.18, 6.63, 8.19], [2.62, 8.29, 9.1], [0.46, 5.02, 11.29], [3.33, 6.71, 12.13], [0.49, 8.39, 12.98], [2.65, 5.03, 15.01], [1.17, 6.71, 15.86], [2.65, 8.39, 16.72], [0.49, 5.03, 18.75], [3.33, 6.71, 19.6], [0.49, 8.39, 20.45], [2.65, 5.03, 22.48], [1.19, 6.72, 23.34], [2.64, 8.41, 24.2], [0.5, 5.11, 26.15], [3.32, 6.7, 27.08], [0.43, 8.39, 27.98], [2.6, 9.96, 7.41], [1.18, 11.66, 8.19], [2.62, 13.32, 9.1], [0.46, 10.05, 11.29], [3.33, 11.74, 12.13], [0.49, 13.42, 12.98], [2.65, 10.06, 15.01], [1.17, 11.74, 15.86], [2.65, 13.42, 16.72], [0.49, 10.06, 18.75], [3.33, 11.74, 19.6], [0.49, 13.42, 20.45], [2.65, 10.06, 22.48], [1.19, 11.74, 23.36], [2.68, 13.42, 24.17], [0.5, 10.15, 26.37], [3.37, 11.81, 27.33], [0.46, 13.49, 28.24], [2.48, 2.13, 53.09], [2.48, 14.74, 51.01], [0.33, 3.42, 51.03], [2.48, 4.71, 49.54], [0.32, 0.89, 49.5], [2.48, 2.17, 48.01], [0.32, 13.5, 48.01], [0.33, 3.43, 45.65], [2.48, 14.75, 45.65], [0.33, 0.92, 43.3], [2.48, 4.69, 43.3], [0.33, 13.5, 41.78], [2.48, 2.18, 41.78], [0.32, 3.43, 40.26], [2.48, 14.75, 40.26], [2.48, 4.69, 37.91], [0.33, 0.92, 37.91], [2.48, 2.18, 35.58], [0.33, 5.99, 35.55], [2.49, 14.74, 34.05], [0.33, 3.47, 34.06], [2.48, 4.68, 32.56], [0.33, 0.92, 32.58], [2.51, 2.14, 30.48], [2.48, 9.68, 53.09], [2.48, 7.2, 51.01], [0.33, 10.97, 51.03], [2.48, 12.26, 49.54], [0.32, 8.43, 49.5], [2.48, 9.72, 48.01], [0.32, 5.95, 48.01], [0.33, 10.98, 45.65], [2.48, 7.21, 45.65], [0.33, 8.46, 43.3], [2.48, 12.24, 43.3], [0.33, 5.95, 41.78], [2.48, 9.72, 41.78], [0.32, 10.98, 40.26], [2.48, 7.21, 40.26], [2.48, 12.24, 37.91], [0.33, 8.46, 37.91], [2.48, 9.72, 35.55], [0.33, 13.51, 35.58], [2.48, 7.19, 33.98], [0.33, 11.01, 34.05], [2.48, 12.27, 32.56], [0.33, 8.5, 32.51], [2.5, 9.86, 30.41]], "largest_force_eV_per_A": 0.024}, "notes_on_the_results": {"warnings": ["In the slab of RbTbSe₂, the elements' potentials have shifted from the bulk's by amounts that differ by 0.33 eV, and their mean places its edges.", "RbTbSe₂'s bare levels, and so the dipole, are those of its partly filled plane, and may be far from a real surface's. So may the line-up, where the crystals hardly bond.", "In r²SCAN's narrower gaps the two crystals' bands overlap, so charge that passes between them may make the offsets too small."]}, "run_times": ["structure search with the learned potential PET-MAD and D3 (102 atoms): 124 s on 16 vCPUs (AMD EPYC).", "r²SCAN+rVV10 potentials and edges of a bulk crystal in our DFT code, 2 runs (3 to 4 atoms): 6 to 14 s each on 16 vCPUs (AMD EPYC, Intel Xeon).", "HSE06 band edges of a bulk crystal in our DFT code (3 atoms): 12 s on 16 vCPUs (AMD EPYC).", "HSE06 band edges of a bulk crystal in our DFT code (4 atoms): 34 s on 16 vCPUs (AMD EPYC).", "r²SCAN+rVV10 relaxation of a slab in our DFT code, 3 runs (48 to 102 atoms): 64 to 2,189 s each on 16 vCPUs (AMD EPYC, Intel Xeon).", "r²SCAN+rVV10 single point of a slab in our DFT code, 3 runs (48 to 102 atoms): 32 to 449 s each on 16 vCPUs (AMD EPYC, Intel Xeon)."]}